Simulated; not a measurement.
{"formula": "Ba3YPd2O9", "space_group": "P6_3/mmc", "property": "plasma frequency and Fermi velocity", "method": {"name": "r²SCAN", "program": "The DFT code and BoltzTraP2 26.3.1", "known_error": "In our tests on 28 metals, its plasma frequencies missed the measured ones by 13% in the median and were mostly too high, most of all in the magnets Fe and FeSn, at 1.7 and 2.6 times the measured."}, "notes": ["BoltzTraP2 interpolated the bands from 672 irreducible k-points. The sums over the Fermi surface are at 300 K, without spin–orbit coupling. The plasma frequency is Drude's, unscreened. All electrons are taken to have one mean free path λ, which isn't calculated. Correlations that make electrons heavier are left out.", "These are the figures of the magnetic order that is given, and can change much with that order.", "The remaining notes are on the crystal's structure and ground state.", "Without a U, r²SCAN can turn an insulating oxide or halide with moments into a metal.", "r²SCAN can give a metal moments that are too large, or that the real one lacks, and can choose the wrong order."], "caution": "The crystal's structure or ground state is in some doubt; see the notes after the results.", "structure": {"cell": {"a": 5.876, "c": 14.743}, "sites": [["Ba", "2b", 0, 0, 0.25], ["Ba", "4f", "1/3", "2/3", 0.0914], ["Y", "2a", 0, 0, 0], ["Pd", "4f", "1/3", "2/3", 0.6598], ["O", "6h", 0.5166, 0.0332, 0.25], ["O", "12k", 0.1747, 0.3494, 0.5859]], "relaxed_in": "r²SCAN", "starting_structure": "a guess, made by putting other elements into another crystal's structure, and relaxing or resizing it with learned potentials"}, "values": {"plasma_frequency_eV": 0.76, "rms_fermi_velocity_1e5_m_per_s": 0.82, "resistivity_times_mean_free_path_1e-16_ohm_m2": 78.3, "lowest_plasma_frequency_eV": 0.55, "highest_plasma_frequency_eV": 1.05, "resistivity_times_mean_free_path_along_best_axis_1e-16_ohm_m2": 44.4, "resistivity_times_mean_free_path_along_worst_axis_1e-16_ohm_m2": 127, "spin_polarisation_of_current_percent": -96}, "ground_state": {"method": "r²SCAN", "program": "dft", "energy_above_hull_meV_per_atom": 1, "magnetic_order": "ferromagnetic", "kind_of_order_is_decided_in_this_method": false}, "notes_on_the_results": {"notes": ["The plasma frequency is 0.55 eV in the ab plane and 1.05 along c, with a root mean square of 0.76.", "The resistivity times λ is 127 × 10⁻¹⁶ Ω m² in the ab plane and 44.4 along c, with a harmonic mean of 78.3.", "The mean plasma frequency is 0.10 eV for the majority spin and 0.75 eV for the minority spin, which add in squares. In these sums the two spins have 0.02 and 0.46 states per eV and atom, with root-mean-square velocities of 0.53 and 0.83 × 10⁵ m/s. With one relaxation time, the current's spin polarisation is 96%, in favour of the minority spin.", "The remaining notes are on the crystal's structure and ground state.", "The magnetic order is undecided, since a rougher run with opposed spins, which are slight within the atomic spheres, ended near or below parallel spins and wasn't followed up.", "The Pd ions lie on a symmetry axis and, by a rough count from the net moment, may have their d level partly filled. Uniform strains that split it led to no clearly lower state, but no run started from a Jahn–Teller distortion that alternates from ion to ion. So r²SCAN could have missed a gap that needs such a distortion, or an order of the orbitals or charges.", "The ground state's Fermi level lies about 0.2 eV below a gap of about 2.0 eV, with 2 holes between them for every 30 atoms."]}, "run_times": {"this_property": ["r²SCAN single point with band energies, 10 runs (30 atoms, 324 k-points, spin-polarised): from 52 s (bands at 48 k-points) to 3.9 min (bands at 320 k-points) on 16 vCPUs (AMD EPYC), summing to 21 min.", "BoltzTraP2, band interpolation and Boltzmann transport, 5 runs (30 atoms): from 5 s (19 bands, 30 irreducible k-points) to 14 s (17 bands, 672 irreducible k-points) on 4 vCPUs (AMD EPYC), summing to 38 s.", "Together these used 5.6 vCPU-hours."]}}